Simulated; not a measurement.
{"reaction": "Rh(EtCp) + SiHCl3 → RhH(SiCl3)(EtCp)", "what": "Oxidative addition in the gas: the metal inserts into the Si–H bond of SiHCl3.", "abbreviations": {"EtCp": "ethylcyclopentadienyl, C7H9"}, "about": "One reaction of two uncharged molecules in the gas. The first is a precursor for atomic layer or chemical vapour deposition, a fragment of one or the product of its earlier exchanges, and the other a co-reactant, etchant, by-product or radical that it may meet. Such reactions run where doses overlap, and are only analogues of those on a surface. The reaction was listed by rule, so the same pair may react faster in another way, and its molecules may never have been made. Each is taken as a monomer, though some, such as BH3 and many of Al's, dimerise. Formulas show which atoms are joined, and no multiple bonds.", "method": {"program": "PySCF 2.15.1, in Gaussian basis sets with density fitting. Elements beyond Kr have scalar-relativistic core potentials, and lighter ones no relativity.", "search": "The learned potential OrbMol-v2 searched each molecule's shapes, conformers and spins. It sought the path from random guesses with the bonds half made, and by drawing the free molecules together, and followed each saddle down on both sides. Isomers of one complex are taken to interconvert freely.", "structures": "The lowest few forms of each molecule and the lowest path's saddles were relaxed in ωB97X-D3(BJ), in def2-TZVP with def2-SVP on C and H. So were that path's intermediates, and the reactants' complex and the deepest one where the potential binds them by over 34 kJ/mol, in one whole spin. That functional also gave the harmonic vibrations (by finite differences), the dipoles, the Mayer bond orders and the Hirshfeld charges, whose free atoms are spherical, spin-restricted Hartree–Fock ones.", "energies": "Single points on those structures in def2-TZVPD, with no counterpoise correction. ωB97M-V is the main method, and each molecule has the spin that is lowest in it. Open shells are unrestricted, and so is a singlet saddle, pair's complex or molecule with a partly filled d shell, where ωB97X-D3(BJ) finds that lower. Those states were tested for stability only in that functional, from which the others start. The d⁰ molecules of Cr, Ru and Os were tested too, unless a doubt says otherwise, but are taken as open shells only where all four functionals prefer that by 8 kJ/mol or more, since exact exchange favours it. Other singlet molecules are restricted and untested. r²SCAN has no exact exchange, and usually puts barriers too low. Spin–orbit coupling is left out, but for the levels of free O, OH and halogen atoms, which are from separate first-order PBE0 runs in our DFT code.", "thermal_terms": "Ideal gases at 1 bar, of rigid rotors with unscaled harmonic vibrations, each in one conformer. The entropy of modes under about 100 cm⁻¹ is damped by Grimme's formula. All the methods share these terms.", "rates": "Transition-state theory from the free reactants over each saddle, with Eckart's tunnelling. That is in series with their meeting, as hard spheres 5 Å across, and with the products' parting, by detailed balance with such a meeting (or for a single product, with its falling apart at kT/h). They're forward rates, in the limit of high pressure, with any complex in a steady state. An error of 10 kJ/mol changes one eightfold at 300 °C. The shared entropies' error can be tenfold too, and isn't in the spread."}, "known_errors": ["Against measurements on small molecules, ωB97M-V missed three of our five marks. Its reaction enthalpies are off by 7 kJ/mol on average (8%) in 27 cases with no transition metal, which passed, and by 20 (24%) in 14 with one, which missed. Its 16 rates of abstraction are off threefold on average, which passed. Its 12 other rates are off twentyfold, and their changes between like cases by 106%, which missed. The worst are its only two of transition metals: Ti(NMe2)4 with NH3 is ten million times too slow, for no known reason, and Fe(CO)4 with H2, which changes spin, 20,000 times too fast. Its 20 activation energies are off by 7 kJ/mol (42%), which missed. In that order CCSD(T), which lacks that Ti case, is off by 6%, 16%, elevenfold, eightfold and 21%. Four more cases have no calculated rate. Nearly all the rates are of silanes and germanes, and none is of Mo, W, Ru, Rh or Ir, nor of an exchange between centres, a silylation, an addition to an oxo or a transfer of O.", "In 47 random cases with a rate, most of them small, a separate search from other random starts gave one over ten times higher in 1 (2%), by 300,000 times, and over ten times lower in 2.", "DFT refines only the potential's lowest saddle for a stage, unless that fails. "], "molecules": {"Rh(EtCp)": {"spin": "triplet", "other_spins_over_it_kJ_mol": {"singlet, as one determinant that mixes spins (⟨S²⟩ is 1.00 in ωB97M-V), so the pure spin's gap can be twice this": {"ωB97M-V": 26.9, "PW6B95-D3(BJ)": 24.5, "PBE0-D3(BJ)": 25.5, "r²SCAN-D4": 23.7}}, "charges_e": ["Rh +0.23"], "dipole_D": 1.5, "symmetry_number": 1}, "SiHCl3": {"spin": "singlet", "reacting_bonds": ["Si–H 1.47 Å, order 0.94"], "charges_e": ["Si +0.35"], "dipole_D": 0.83, "symmetry_number": 3}, "RhH(SiCl3)(EtCp)": {"spin": "singlet", "reacting_bonds": ["Rh–Si 2.18 Å, order 0.98", "Rh–H 1.57 Å, order 0.77"], "charges_e": ["Rh +0.18"], "dipole_D": 3.74, "symmetry_number": 1}}, "the_parted_bond_in_the_product": "Si–H 2.26 Å, order 0.17", "reaction_enthalpy_at_298_K_kJ_mol": {"ωB97M-V": -213.7, "PW6B95-D3(BJ)": -218.8, "PBE0-D3(BJ)": -229.0, "r²SCAN-D4": -260.9, "range": "47.2 kJ/mol, 20% of their mean size", "signs": "agree"}, "of_which_zero_point_kJ_mol": 4.9, "reaction_entropy_at_298_K_J_mol_K": -194.6, "ωB97M-V_reaction_free_energy_at_1_bar_kJ_mol": {"100 °C": -140.2, "200 °C": -119.7, "300 °C": -99.2, "400 °C": -78.8}, "paths": [{"whole_spin": "singlet", "tries": 88, "path": "The lowest found. A lower one may exist.", "stages": [{"no_barrier": "On the potential the free reactants can fall together into the product with no barrier. ωB97X-D3(BJ) single points at 22 places on that approach, from +48 to -237 kJ/mol over those molecules in their lowest spins, show none over 4 kJ/mol, though one between two of them wouldn't show, and that functional and basis tend to bind more than ωB97M-V does."}]}, {"whole_spin": "triplet", "tries": 348, "path": "None was found, which doesn't show that the reaction is slow.", "lowest_complexes_found": [{"what": "the reactants' complex", "enthalpy_over_the_free_reactants_at_298_K_kJ_mol": {"ωB97M-V": -62.5, "PW6B95-D3(BJ)": -76.9, "PBE0-D3(BJ)": -77.4, "r²SCAN-D4": -97.5, "range": "35.0 kJ/mol, 45% of their mean size", "signs": "agree"}, "entropy_at_298_K_J_mol_K": -172.3, "parting": ["Si–H 1.47 Å, order 0.93"], "forming": ["Rh–Si 2.42 Å, order 0.55", "Rh–H 3.05 Å, order 0.00"], "other_bonds_between_the_two": ["Rh–Cl 2.50 Å, order 0.39", "Rh–Cl 2.65 Å, order 0.29"], "charge_on_the_first_reactants_atoms_e": 0.09, "spin_on_them": 1.84}]}], "rates": {"whole_spin": "singlet", "no_saddle": "The methods enter only by the reaction's free energy, so their agreement says nothing of the rate's error.", "°C": [100, 200, 300, 400], "log10_rate_constant_cm3_per_molecule_and_s": {"hard spheres": [-9.6, -9.6, -9.5, -9.5]}, "ωB97M-V_log10_chance_per_collision": [0.0, 0.0, 0.0, 0.0], "ωB97M-V_limited_at_300_°C_by": "the reactants' meeting, so this is only a ceiling, and the need to line up can make the real rate far lower"}, "doubts": ["A single product has to lose its energy in collisions, so at a reactor's low pressure the rate can be far lower, or the product may fall apart in another way.", "Some of these results are doubtful; see the notes after them."], "notes_on_the_results": {"doubts": ["The rate is the singlet path's, which the reactants in their lowest spins can reach only by a change of spin. That crossing wasn't calculated, and can make it far slower.", "In the product an atom bridges the metal and a Si (Si–Cl 2.15 Å, order 0.85), which its formula doesn't show."]}, "run_times": ["search over shapes, conformers and spins, with the learned potential OrbMol-v2, 3 runs (5 to 22 atoms): 15 to 162 s each on 4 vCPUs (AMD EPYC, Intel Xeon).", "ωB97X-D3(BJ) relaxations and vibrations, and single points in four functionals, in PySCF, 2 runs (17 to 22 atoms): 2,721 to 9,531 s each on 16 vCPUs (AMD EPYC).", "ωB97X-D3(BJ) relaxations and vibrations, and single points in four functionals, in PySCF (5 atoms): 83 s on 8 vCPUs (Intel Xeon).", "search for a reaction's path, with the learned potential OrbMol-v2, 3 runs (22 atoms): 665 to 1,227 s each on 16 vCPUs (AMD EPYC, Intel Xeon).", "ωB97X-D3(BJ) single points along a path, in PySCF (22 atoms): 3,501 s on 16 vCPUs (AMD EPYC).", "ωB97X-D3(BJ) relaxation of a complex, its vibrations, and single points in four functionals, in PySCF (22 atoms): 5,451 s on 16 vCPUs (AMD EPYC)."]}